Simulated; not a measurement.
{"material": "Fd-3m MgSc₂S₄(110) on P-3m1 CaMg₂Sb₂(10-11)", "family": "junctions of semiconductors and insulators", "design": {"substrate": "CaMg2Sb2", "film": "MgSc2S4", "fit": 1}, "method": "One abrupt interface between two stoichiometric slabs in vacuum, at 0 K, with the film strained to the substrate. Indices are on the axes of each space group's standard setting. Each crystal was relaxed beforehand in r²SCAN+rVV10 in VASP. The learned potential PET-MAD ranked its faces and endings, and with D3 chose the arrangement, and but for magnetic metals and some other magnets set the film's thinning and inner displacements and each slab's far face, which DFT holds as they are. r²SCAN+rVV10 in our DFT code (PAW, 480 eV, dipole correction) relaxed up to 6 Å on each side of the interface, and the same atoms of each slab alone, for up to three pairs of endings. The values are those of the pair with the highest work of separation less the cost of its two cuts, which is the potential's less what the bare slabs gain in DFT. Band edges are those of the unstrained bulk crystals in HSE06, plus any spin–orbit shift from r²SCAN in VASP, lined up by the atoms' potentials in each slab's middle, and followed to the interface along any field there.", "check_against_measurements": {"summary": "The valence offsets were compared with published measurements on 103 pairs, whatever face was measured, and the conduction offsets on 40, many of them derived from measured gaps. They were 0.91 and 0.93 eV off (root mean square). Half of the valence offsets were within 0.38 eV, but 19 missed by over 1 eV, and the worst by 3.9 eV. Sorted afterwards, those with a face that is said to be made neutral by a partly filled plane, or with a warning of a field, did no better than predicting no change, and those with a gap of over 6 eV were about 1.2 eV off. The work and the dipole are unchecked. About a fifth of the library was added after this comparison: most of its magnets, ordered alloys and semimetals, every crystal of over 24 atoms, and those with Pr, Nd or a noble gas.", "properties": {"valence offset": {"bar": "missed, with a mean error in a change of 0.92 eV, against a bar of 0.35 and 1.76 for predicting no change", "least_change_taken_as_resolved": "0.95 eV"}, "conduction offset": {"bar": "missed, with a mean error in a change of 0.70 eV, against a bar of 0.35 and 1.42 for predicting no change", "least_change_taken_as_resolved": "0.95 eV"}}}, "known_limit": "Our DFT code often warns that a k-mesh, which is shifted off Γ, lacks the crystal's symmetry. For 107 bulk crystals with that warning, the HSE06 gaps were within 0.1 eV of VASP's. Its effect on the slabs is untested.", "warnings": ["Nothing tests how far the two crystals would react in time, or whether this interface could be grown. Other faces, endings or oxygen contents can give very different values."], "caution": "Some of these results are doubtful; see the notes after them.", "substrate": {"formula": "CaMg2Sb2", "space_group": "P-3m1", "lattice_lengths_A": [4.652, 4.652, 7.538], "face": "(10-11)", "cells_in_the_ending": 1, "outer_planes_before_relaxing": "Mg, Sb at 0.7 Å, Ca at 1.1 Å, Sb at 1.4 Å", "on_the_relaxed_bare_face": "each element's outermost atom lies at a depth of 0.0 Å for Mg, 0.3 Å for Sb and 0.8 Å for Ca", "hse06_gap_eV": 1.17, "r2scan_rvv10_gap_without_spin_orbit_coupling_eV": 1.15, "spin_orbit_coupling_included": true, "bare_ionisation_energy_eV": 3.85, "bare_electron_affinity_eV": 2.68}, "film": {"formula": "MgSc2S4", "space_group": "Fd-3m", "lattice_lengths_A": [10.634, 10.634, 10.634], "face": "(110)", "cells_in_the_ending": 1, "outer_planes_before_relaxing": "ScS₂, Mg₂Sc₂S₄ at 2.0 Å (the cut goes through a plane of Sc₂S₄, and leaves it partly filled, with ScS₂)", "on_the_relaxed_bare_face": "each element's outermost atom lies at a depth of 0.0 Å for S, 0.4 Å for Sc and 1.6 Å for Mg", "note": "The lattice lengths are the unstrained crystal's, and the bare levels the strained film's.", "hse06_gap_eV": 2.61, "r2scan_rvv10_gap_without_spin_orbit_coupling_eV": 1.96, "spin_orbit_coupling_included": false, "bare_ionisation_energy_eV": 6.34, "bare_electron_affinity_eV": 3.73}, "fit": "2 cells of MgSc₂S₄(110) on 4 of CaMg₂Sb₂(10-11), with [001] along [01-1-1], in 159.0 Å² and 280 atoms; the film is strained by +4.5% and −4.8% in the plane and −0.2% along its normal", "values": {"valence_offset_eV": -2.37, "conduction_offset_eV": -0.93, "work_of_separation_J_per_m2": 0.69, "shortest_distance_across_A": 2.37, "interface_dipole_eV": 0.12, "alignment": "staggered (type II), with the lower conduction edge in MgSc₂S₄ and the higher valence edge in CaMg₂Sb₂"}, "standard_errors": {"valence_offset_eV": 0.2, "conduction_offset_eV": 0.2, "interface_dipole_eV": 0.2}, "definitions": {"valence_offset_eV": "The film's valence edge less the substrate's.", "conduction_offset_eV": "The film's conduction edge less the substrate's.", "work_of_separation_J_per_m2": "The energy to part the interface into two relaxed slabs, with the film still strained.", "shortest_distance_across_A": "The shortest distance between an atom of the substrate and one of the film.", "interface_dipole_eV": "How far joining raises the film's levels against the substrate's, from where a common vacuum level puts them.", "standard_errors": "Rough allowances for tied endings, a field in a slab, charge in r²SCAN's bands or a semimetal's gap on the k-mesh. They aren't statistical, and leave out the method's own error."}, "search": ["the learned potential PET-MAD, with D3's dispersion, relaxed 32 placings, and has a work of separation of 0.78 J/m² for this one", "CaMg₂Sb₂ ends, before relaxing and in one cell of its face, in Mg, Sb at 0.7 Å, Ca at 1.1 Å, Sb at 1.4 Å", "MgSc₂S₄ ends, before relaxing and in one cell of its face, in ScS₂, Mg₂Sc₂S₄ at 2.0 Å (the cut goes through a plane of Sc₂S₄, and leaves it partly filled, with ScS₂)"], "other_endings": [], "bonding": "shortest distance across 2.37 Å (S–Mg, the film's atom first); contacts within 1.17 times their covalent radii and 0.7 Å of both atoms' shortest: S–Mg 2.5 per nm² at 2.37–2.66 Å, S–Ca 1.3 per nm² at 2.71–2.79 Å, Sc–Sb 1.9 per nm² at 2.78–3.44 Å, Sc–Mg 0.6 per nm² at 3.13 Å", "structure": {"cell_A": [[-6.978, 8.547, 0.0], [-11.63, -8.547, 0.0], [0.0, 0.0, 56.0]], "symbols": "Mg Sb Ca Sb Mg Mg Sb Ca Sb Mg Mg Sb Ca Sb Mg Mg Sb Ca Sb Mg Mg Sb Ca Sb Mg Mg Sb Ca Sb Mg Mg Sb Ca Sb Mg Mg Sb Ca Sb Mg Mg Sb Ca Sb Mg Mg Sb Ca Sb Mg Mg Sb Ca Sb Mg Mg Sb Ca Sb Mg Mg Sb Ca Sb Mg Mg Sb Ca Sb Mg Mg Sb Ca Sb Mg Mg Sb Ca Sb Mg Mg Sb Ca Sb Mg Mg Sb Ca Sb Mg Mg Sb Ca Sb Mg Mg Sb Ca Sb Mg Mg Sb Ca Sb Mg Mg Sb Ca Sb Mg Mg Sb Ca Sb Mg Mg Sb Ca Sb Mg Mg Sb Ca Sb Mg Mg Sb Ca Sb Mg Mg Sb Ca Sb Mg Mg Sb Ca Sb Mg S Sc S Mg Mg Sc Sc S S S S S S Sc Sc S S Mg Mg Sc Sc S S S S S S Sc Sc S S Mg Mg Sc Sc S S S S S S Sc Sc S S Mg Mg Sc Sc S S S S S S Sc Sc S S Mg Mg Sc Sc S S S S S Sc S S Sc S Mg Mg Sc Sc S S S S S S Sc Sc S S Mg Mg Sc Sc S S S S S S Sc Sc S S Mg Mg Sc Sc S S S S S S Sc Sc S S Mg Mg Sc Sc S S S S S S Sc Sc S S Mg Mg Sc Sc S S S S S Sc S", "substrate_atoms": 140, "positions_from_the_learned_potential_A": [[-13.96, 2.03, 6.57], [-11.63, 3.49, 6.93], [-6.98, -2.79, 7.41], [-4.65, -0.58, 7.5], [-11.63, 0.82, 8.37], [-11.63, 3.86, 9.77], [-6.98, -3.21, 10.55], [-4.65, -0.92, 10.81], [-11.63, 1.32, 11.16], [-13.96, 2.77, 11.91], [-6.98, -2.77, 13.34], [-4.65, -1.32, 14.09], [-11.63, 0.95, 14.4], [-13.96, 3.22, 14.71], [-11.63, 4.67, 15.46], [-4.65, -0.87, 16.9], [-11.63, 0.58, 17.64], [-13.96, 2.85, 17.95], [-11.63, 5.12, 18.27], [-6.98, -1.98, 19.01], [-11.63, 1.03, 20.45], [-13.96, 2.48, 21.2], [-11.63, 4.75, 21.51], [-6.98, -1.53, 21.82], [-4.65, -0.08, 22.57], [-13.96, 2.93, 24.0], [-11.63, 4.42, 24.69], [-7.01, -1.91, 25.05], [-13.96, 0.36, 25.39], [-11.63, 1.83, 26.06], [-11.5, 4.81, 27.53], [-7.02, -2.21, 28.22], [-13.95, -0.08, 28.9], [-11.54, 2.22, 28.79], [-6.84, -4.9, 29.24], [-9.3, 2.03, 6.57], [-6.98, 3.49, 6.93], [-9.3, 5.76, 7.41], [-6.98, 7.97, 7.5], [-6.98, 0.82, 8.37], [-6.98, 3.86, 9.77], [-9.3, 5.33, 10.55], [-6.98, 7.62, 10.81], [-6.98, 1.32, 11.16], [-9.3, 2.77, 11.91], [-9.3, 5.78, 13.34], [-6.98, 7.23, 14.09], [-6.98, 0.95, 14.4], [-9.3, 3.22, 14.71], [-6.98, 4.67, 15.46], [-6.98, 7.68, 16.9], [-6.98, 0.58, 17.64], [-9.3, 2.85, 17.95], [-6.98, 5.12, 18.27], [-9.3, 6.57, 19.01], [-6.98, 1.03, 20.45], [-9.3, 2.48, 21.2], [-6.98, 4.75, 21.51], [-2.33, -1.53, 21.82], [-6.98, 8.47, 22.57], [-9.3, 2.93, 24.0], [-6.99, 4.38, 24.75], [-9.3, 6.61, 25.17], [-9.3, 0.36, 25.3], [-7.02, 1.83, 26.18], [-7.08, 4.84, 27.62], [-9.35, 6.28, 28.56], [-9.42, 0.01, 28.51], [-7.03, 2.18, 28.99], [-9.32, 3.72, 29.95], [-4.65, 2.03, 6.57], [-13.96, -5.05, 6.93], [-16.28, -2.79, 7.41], [-13.96, -0.58, 7.5], [-2.33, 0.82, 8.37], [-13.95, -4.69, 9.77], [-4.65, 5.33, 10.55], [-13.95, -0.92, 10.81], [-2.33, 1.32, 11.16], [-4.65, 2.77, 11.91], [-16.28, -2.77, 13.34], [-13.96, -1.32, 14.09], [-2.33, 0.95, 14.4], [-4.65, 3.22, 14.71], [-13.96, -3.88, 15.46], [-13.96, -0.87, 16.9], [-2.33, 0.58, 17.64], [-4.65, 2.85, 17.95], [-13.96, -3.43, 18.27], [-16.28, -1.98, 19.01], [-2.33, 1.03, 20.45], [-4.65, 2.48, 21.2], [-13.96, -3.8, 21.51], [-16.28, -1.53, 21.82], [-13.96, -0.08, 22.57], [-4.65, 2.93, 24.0], [-13.96, -4.16, 24.64], [-16.29, -1.92, 25.08], [-4.67, 0.37, 25.33], [-2.31, 1.8, 25.88], [-13.98, -3.59, 27.42], [-16.3, -2.24, 28.25], [-4.65, -0.02, 28.45], [-2.27, 2.29, 28.58], [-4.7, 3.71, 29.29], [-11.63, -6.51, 6.57], [-9.3, -5.05, 6.93], [-11.63, -2.79, 7.41], [-9.3, -0.58, 7.5], [-16.28, 0.82, 8.37], [-9.3, -4.69, 9.77], [-11.63, -3.21, 10.55], [-9.3, -0.92, 10.81], [-16.28, 1.32, 11.16], [-11.63, -5.78, 11.91], [-11.63, -2.77, 13.34], [-9.3, -1.32, 14.09], [-16.28, 0.95, 14.4], [-11.63, -5.33, 14.71], [-9.3, -3.88, 15.46], [-9.3, -0.87, 16.9], [-16.28, 0.58, 17.64], [-11.63, -5.7, 17.95], [-9.3, -3.43, 18.27], [-11.63, -1.98, 19.01], [-16.28, 1.03, 20.45], [-11.63, -6.06, 21.2], [-9.3, -3.8, 21.51], [-11.63, -1.53, 21.82], [-9.3, -0.08, 22.57], [-11.63, -5.62, 24.0], [-9.31, -4.19, 24.77], [-11.63, -1.9, 25.11], [-11.59, -8.18, 25.33], [-9.26, -6.74, 26.25], [-9.37, -3.69, 27.58], [-11.69, -2.29, 28.35], [-6.97, 8.45, 28.49], [-9.24, -6.3, 29.15], [-11.55, -4.76, 29.62], [-9.9, -0.78, 49.32], [-7.67, -1.87, 49.08], [-5.99, -3.71, 49.43], [-10.23, 1.22, 47.83], [-5.14, 1.8, 47.78], [-4.29, -3.04, 47.64], [-6.91, -5.07, 47.5], [-8.68, -3.23, 47.37], [-12.63, 1.42, 47.77], [-5.98, -0.67, 47.78], [-9.69, 3.63, 47.73], [-5.75, -3.73, 45.79], [-2.72, -1.97, 45.95], [-8.04, 4.55, 45.94], [-7.43, -1.7, 45.74], [-9.06, 0.25, 45.76], [-6.32, 2.59, 45.79], [-3.64, -0.78, 43.95], [-11.73, 3.61, 43.95], [-10.59, -0.72, 43.95], [-7.68, 1.42, 43.95], [-9.27, 3.47, 43.95], [-6.09, -0.65, 43.95], [-12.31, 1.28, 43.95], [-8.88, -2.72, 43.95], [-6.32, 2.6, 42.14], [-9.04, 0.24, 42.14], [-7.39, -1.79, 42.08], [-7.98, 4.62, 42.08], [-2.65, -1.9, 42.01], [-5.73, -3.81, 42.01], [-10.03, 1.36, 40.2], [-5.33, 1.48, 40.2], [-4.2, -2.85, 40.2], [-7.1, -5.0, 40.2], [-8.69, -2.94, 40.2], [-12.49, 1.49, 40.2], [-5.91, -0.86, 40.2], [-9.46, 3.69, 40.2], [-5.74, -3.81, 38.39], [-2.65, -1.9, 38.39], [-7.98, 4.62, 38.32], [-7.4, -1.79, 38.32], [-9.04, 0.24, 38.26], [-6.32, 2.6, 38.26], [-3.65, -0.81, 36.48], [-11.68, 3.49, 36.6], [-10.62, -0.7, 36.44], [-7.7, 1.42, 36.49], [-9.27, 3.43, 36.44], [-6.09, -0.62, 36.45], [-12.36, 1.22, 36.34], [-8.91, -2.73, 36.46], [-6.33, 2.57, 34.67], [-9.05, 0.24, 34.65], [-7.45, -1.74, 34.67], [-8.0, 4.49, 34.46], [-9.66, 6.48, 34.59], [-5.7, -3.76, 34.74], [-10.24, 1.27, 32.68], [-5.23, 1.64, 32.77], [-4.28, -2.96, 32.9], [-13.87, 3.45, 33.07], [-8.63, -3.25, 32.93], [-12.65, 1.38, 32.55], [-5.87, -0.78, 32.63], [-9.6, 3.66, 32.48], [-5.82, -3.84, 31.2], [-7.51, -1.9, 31.15], [-9.72, -0.64, 31.19], [-4.08, 3.5, 49.32], [-13.48, -6.14, 49.08], [-11.8, -7.99, 49.43], [-16.04, -3.05, 47.83], [-10.96, -2.47, 47.78], [-10.1, -7.32, 47.64], [-1.09, -0.8, 47.5], [-2.87, 1.04, 47.37], [-6.82, 5.7, 47.77], [-11.8, -4.94, 47.78], [-15.5, -0.64, 47.73], [-11.56, -8.0, 45.79], [-8.54, -6.24, 45.95], [-13.86, 0.27, 45.94], [-13.24, -5.97, 45.74], [-14.88, -4.02, 45.76], [-12.14, -1.68, 45.79], [-9.45, -5.05, 43.95], [-17.54, -0.66, 43.95], [-4.78, 3.56, 43.95], [-13.49, -2.86, 43.95], [-15.09, -0.8, 43.95], [-11.9, -4.92, 43.95], [-6.49, 5.55, 43.95], [-3.06, 1.55, 43.95], [-12.13, -1.68, 42.14], [-14.86, -4.04, 42.14], [-13.21, -6.06, 42.08], [-13.79, 0.35, 42.08], [-8.46, -6.17, 42.01], [-11.55, -8.09, 42.01], [-15.85, -2.92, 40.2], [-11.15, -2.8, 40.2], [-10.01, -7.13, 40.2], [-1.28, -0.72, 40.2], [-2.88, 1.34, 40.2], [-6.67, 5.76, 40.2], [-11.73, -5.13, 40.2], [-15.28, -0.58, 40.2], [-11.55, -8.09, 38.39], [-8.46, -6.17, 38.39], [-13.79, 0.35, 38.32], [-13.21, -6.06, 38.32], [-14.86, -4.04, 38.26], [-12.13, -1.68, 38.26], [-9.42, -5.1, 36.42], [-17.5, -0.7, 36.52], [-4.81, 3.61, 36.48], [-13.49, -2.84, 36.47], [-15.08, -0.84, 36.41], [-11.88, -4.89, 36.45], [-6.53, 5.53, 36.38], [-3.1, 1.55, 36.52], [-12.12, -1.72, 34.56], [-14.84, -4.05, 34.69], [-13.26, -6.04, 34.76], [-13.86, 0.2, 34.38], [-15.54, 2.23, 34.42], [-11.41, -7.93, 34.6], [-16.11, -2.9, 32.85], [-10.91, -2.46, 32.56], [-10.02, -7.27, 32.53], [-8.06, 7.73, 33.12], [-2.92, 0.93, 33.2], [-6.86, 5.67, 32.62], [-11.78, -4.91, 32.23], [-15.4, -0.62, 32.43], [-11.89, -8.19, 31.14], [-2.03, 2.25, 31.36], [-4.18, 3.55, 31.6]], "relaxed_positions_A": [[-13.96, 2.03, 6.57], [-11.63, 3.49, 6.93], [-6.98, -2.79, 7.41], [-4.65, -0.58, 7.5], [-11.63, 0.82, 8.37], [-11.63, 3.86, 9.77], [-6.98, -3.21, 10.55], [-4.65, -0.92, 10.81], [-11.63, 1.32, 11.16], [-13.96, 2.77, 11.91], [-6.98, -2.77, 13.34], [-4.65, -1.32, 14.09], [-11.63, 0.95, 14.4], [-13.96, 3.22, 14.71], [-11.63, 4.67, 15.46], [-4.65, -0.87, 16.9], [-11.63, 0.58, 17.64], [-13.96, 2.85, 17.95], [-11.63, 5.12, 18.27], [-6.98, -1.98, 19.01], [-11.63, 1.03, 20.45], [-13.96, 2.48, 21.2], [-11.63, 4.75, 21.51], [-6.98, -1.53, 21.82], [-4.65, -0.08, 22.57], [-13.96, 2.93, 24.0], [-11.63, 4.41, 24.71], [-7.01, -1.91, 25.02], [-13.96, 0.36, 25.42], [-11.62, 1.82, 26.07], [-11.49, 4.81, 27.53], [-7.01, -2.21, 28.25], [-13.95, -0.06, 28.77], [-11.53, 2.22, 28.83], [-6.84, -4.91, 29.25], [-9.3, 2.03, 6.57], [-6.98, 3.49, 6.93], [-9.3, 5.76, 7.41], [-6.98, 7.97, 7.5], [-6.98, 0.82, 8.37], [-6.98, 3.86, 9.77], [-9.3, 5.33, 10.55], [-6.98, 7.62, 10.81], [-6.98, 1.32, 11.16], [-9.3, 2.77, 11.91], [-9.3, 5.78, 13.34], [-6.98, 7.23, 14.09], [-6.98, 0.95, 14.4], [-9.3, 3.22, 14.71], [-6.98, 4.67, 15.46], [-6.98, 7.68, 16.9], [-6.98, 0.58, 17.64], [-9.3, 2.85, 17.95], [-6.98, 5.12, 18.27], [-9.3, 6.57, 19.01], [-6.98, 1.03, 20.45], [-9.3, 2.48, 21.2], [-6.98, 4.75, 21.51], [-2.33, -1.53, 21.82], [-6.98, 8.47, 22.57], [-9.3, 2.93, 24.0], [-7.0, 4.36, 24.8], [-9.3, 6.62, 25.12], [-9.3, 0.35, 25.32], [-7.02, 1.82, 26.2], [-7.07, 4.85, 27.65], [-9.36, 6.28, 28.61], [-9.41, 0.01, 28.5], [-7.01, 2.16, 29.05], [-9.3, 3.72, 29.97], [-4.65, 2.03, 6.57], [-13.96, -5.05, 6.93], [-16.28, -2.79, 7.41], [-13.96, -0.58, 7.5], [-2.33, 0.82, 8.37], [-13.95, -4.69, 9.77], [-4.65, 5.33, 10.55], [-13.95, -0.92, 10.81], [-2.33, 1.32, 11.16], [-4.65, 2.77, 11.91], [-16.28, -2.77, 13.34], [-13.96, -1.32, 14.09], [-2.33, 0.95, 14.4], [-4.65, 3.22, 14.71], [-13.96, -3.88, 15.46], [-13.96, -0.87, 16.9], [-2.33, 0.58, 17.64], [-4.65, 2.85, 17.95], [-13.96, -3.43, 18.27], [-16.28, -1.98, 19.01], [-2.33, 1.03, 20.45], [-4.65, 2.48, 21.2], [-13.96, -3.8, 21.51], [-16.28, -1.53, 21.82], [-13.96, -0.08, 22.57], [-4.65, 2.93, 24.0], [-13.95, -4.16, 24.66], [-16.29, -1.92, 25.07], [-4.67, 0.36, 25.35], [-2.3, 1.79, 25.88], [-13.98, -3.58, 27.43], [-16.3, -2.24, 28.28], [-4.64, -0.02, 28.44], [-2.25, 2.29, 28.59], [-4.68, 3.72, 29.32], [-11.63, -6.51, 6.57], [-9.3, -5.05, 6.93], [-11.63, -2.79, 7.41], [-9.3, -0.58, 7.5], [-16.28, 0.82, 8.37], [-9.3, -4.69, 9.77], [-11.63, -3.21, 10.55], [-9.3, -0.92, 10.81], [-16.28, 1.32, 11.16], [-11.63, -5.78, 11.91], [-11.63, -2.77, 13.34], [-9.3, -1.32, 14.09], [-16.28, 0.95, 14.4], [-11.63, -5.33, 14.71], [-9.3, -3.88, 15.46], [-9.3, -0.87, 16.9], [-16.28, 0.58, 17.64], [-11.63, -5.7, 17.95], [-9.3, -3.43, 18.27], [-11.63, -1.98, 19.01], [-16.28, 1.03, 20.45], [-11.63, -6.06, 21.2], [-9.3, -3.8, 21.51], [-11.63, -1.53, 21.82], [-9.3, -0.08, 22.57], [-11.63, -5.62, 24.0], [-9.31, -4.21, 24.83], [-11.63, -1.9, 25.1], [-11.58, -8.19, 25.34], [-9.27, -6.74, 26.26], [-9.38, -3.66, 27.62], [-11.7, -2.28, 28.42], [-6.97, 8.44, 28.48], [-9.25, -6.29, 29.25], [-11.57, -4.76, 29.66], [-9.89, -0.77, 49.33], [-7.66, -1.86, 49.09], [-5.98, -3.71, 49.44], [-10.22, 1.23, 47.84], [-5.14, 1.8, 47.79], [-4.28, -3.04, 47.65], [-6.9, -5.07, 47.51], [-8.68, -3.23, 47.38], [-12.63, 1.43, 47.78], [-5.98, -0.66, 47.79], [-9.68, 3.64, 47.74], [-5.74, -3.72, 45.8], [-2.71, -1.97, 45.96], [-8.03, 4.55, 45.95], [-7.42, -1.7, 45.75], [-9.06, 0.26, 45.77], [-6.31, 2.6, 45.8], [-3.63, -0.78, 43.96], [-11.72, 3.62, 43.96], [-10.59, -0.71, 43.96], [-7.67, 1.42, 43.96], [-9.27, 3.48, 43.96], [-6.08, -0.65, 43.96], [-12.3, 1.28, 43.96], [-8.87, -2.72, 43.96], [-6.31, 2.6, 42.15], [-9.04, 0.24, 42.15], [-7.39, -1.79, 42.09], [-7.97, 4.63, 42.09], [-2.64, -1.9, 42.02], [-5.73, -3.81, 42.02], [-10.03, 1.36, 40.21], [-5.33, 1.48, 40.21], [-4.19, -2.85, 40.21], [-7.09, -4.99, 40.21], [-8.69, -2.93, 40.21], [-12.48, 1.49, 40.21], [-5.9, -0.85, 40.21], [-9.45, 3.69, 40.21], [-5.73, -3.81, 38.4], [-2.64, -1.9, 38.4], [-7.97, 4.62, 38.33], [-7.39, -1.78, 38.33], [-9.04, 0.24, 38.27], [-6.31, 2.6, 38.27], [-3.65, -0.79, 36.47], [-11.67, 3.49, 36.59], [-10.62, -0.69, 36.43], [-7.69, 1.42, 36.48], [-9.26, 3.42, 36.47], [-6.08, -0.63, 36.46], [-12.36, 1.22, 36.37], [-8.91, -2.72, 36.49], [-6.32, 2.56, 34.67], [-9.05, 0.25, 34.65], [-7.45, -1.75, 34.66], [-8.0, 4.48, 34.44], [-9.65, 6.46, 34.63], [-5.71, -3.76, 34.76], [-10.23, 1.28, 32.66], [-5.26, 1.64, 32.71], [-4.28, -2.95, 32.9], [-13.88, 3.46, 33.07], [-8.65, -3.25, 32.94], [-12.64, 1.4, 32.6], [-5.88, -0.79, 32.68], [-9.6, 3.66, 32.51], [-5.8, -3.85, 31.22], [-7.5, -1.9, 31.15], [-9.68, -0.63, 31.21], [-4.07, 3.5, 49.33], [-13.47, -6.13, 49.09], [-11.8, -7.98, 49.44], [-16.03, -3.05, 47.84], [-10.95, -2.47, 47.79], [-10.1, -7.31, 47.65], [-1.09, -0.8, 47.51], [-2.86, 1.04, 47.38], [-6.81, 5.7, 47.78], [-11.79, -4.93, 47.79], [-15.49, -0.64, 47.74], [-11.55, -8.0, 45.8], [-8.53, -6.24, 45.96], [-13.85, 0.28, 45.95], [-13.23, -5.97, 45.75], [-14.87, -4.02, 45.77], [-12.13, -1.68, 45.8], [-9.44, -5.05, 43.96], [-17.54, -0.66, 43.96], [-4.77, 3.56, 43.96], [-13.49, -2.85, 43.96], [-15.08, -0.79, 43.96], [-11.9, -4.92, 43.96], [-6.49, 5.56, 43.96], [-3.06, 1.56, 43.96], [-12.12, -1.67, 42.15], [-14.85, -4.03, 42.15], [-13.2, -6.06, 42.09], [-13.78, 0.35, 42.09], [-8.46, -6.17, 42.02], [-11.54, -8.08, 42.02], [-15.84, -2.91, 40.21], [-11.14, -2.79, 40.21], [-10.0, -7.12, 40.21], [-1.27, -0.72, 40.21], [-2.87, 1.34, 40.21], [-6.66, 5.77, 40.21], [-11.72, -5.13, 40.21], [-15.27, -0.58, 40.21], [-11.54, -8.08, 38.4], [-8.46, -6.17, 38.4], [-13.78, 0.35, 38.33], [-13.2, -6.06, 38.33], [-14.85, -4.03, 38.27], [-12.12, -1.67, 38.27], [-9.41, -5.1, 36.4], [-17.5, -0.69, 36.5], [-4.8, 3.61, 36.47], [-13.49, -2.83, 36.46], [-15.08, -0.84, 36.44], [-11.87, -4.89, 36.47], [-6.52, 5.53, 36.4], [-3.09, 1.56, 36.53], [-12.11, -1.72, 34.56], [-14.84, -4.04, 34.7], [-13.24, -6.04, 34.73], [-13.88, 0.2, 34.37], [-15.54, 2.22, 34.43], [-11.41, -7.9, 34.61], [-16.09, -2.9, 32.83], [-10.92, -2.45, 32.49], [-10.02, -7.24, 32.46], [-8.06, 7.74, 33.15], [-2.95, 0.91, 33.22], [-6.86, 5.68, 32.65], [-11.82, -4.94, 32.29], [-15.41, -0.61, 32.47], [-11.9, -8.23, 31.15], [-2.04, 2.21, 31.36], [-4.16, 3.55, 31.62]], "largest_force_eV_per_A": 0.031}, "notes_on_the_results": {"warnings": ["MgSc₂S₄'s bare levels, and so the dipole, are those of its partly filled plane, and may be far from a real surface's. So may the line-up, where the crystals hardly bond.", "In r²SCAN's narrower gaps the two crystals' bands overlap, so charge that passes between them may make the offsets too small.", "The joined cell has rearranged, moving an atom of S in MgSc₂S₄ by 1.6 Å, and another search could end elsewhere.", "Alone, the slab of MgSc₂S₄ has rearranged, moving an atom of S by 1.4 Å, much as in the joined cell. Its bare levels are that slab's, and the work is measured against it."]}, "run_times": ["structure search with the learned potential PET-MAD and D3 (280 atoms): 1,229 s on 16 vCPUs (AMD EPYC).", "r²SCAN+rVV10 potentials and edges of a bulk crystal in our DFT code, 2 runs (5 to 14 atoms): 6 to 10 s each on 16 vCPUs (AMD EPYC, Intel Xeon).", "HSE06 band edges of a bulk crystal in our DFT code, 2 runs (5 to 14 atoms): 7 to 12 s each on 16 vCPUs (AMD EPYC).", "r²SCAN+rVV10 relaxation of a slab in our DFT code, 3 runs (140 to 280 atoms): 145 to 1,381 s each on 16 vCPUs (AMD EPYC).", "r²SCAN+rVV10 single point of a slab in our DFT code, 3 runs (140 to 280 atoms): 73 to 477 s each on 16 vCPUs (AMD EPYC)."]}